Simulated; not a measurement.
{"formula": "BaNi5As2", "space_group": "Immm", "property": "magnetic ground state among collinear orders", "method": {"name": "r²SCAN", "program": "dft", "known_error": "On metals of V to Ni other than oxides and halides in our tests, it told rightly whether a magnet has a net moment or is an antiferromagnet in 82 of 96, made strong magnets' net moments 14% too large on average, and gave moments to 13 of 22 that have no magnetic order. Its competing phases and elements may have used any of our builds. Put on one zero, their energies agreed within 0.13 meV per atom in nine of ten, but about one magnetic run in fifty ended in another state."}, "notes": ["The moments are spins alone, and a site's is that within a sphere whose radius is about 0.4 of its atom's shortest bond.", "A label such as Ni1 counts that element's sites, in the structure's order.", "Moments that are too large can reverse the polarisation's sign, as they do in iron.", "In our tests r²SCAN made most magnetic metals' net moments too large, a few by over half. A weak moment can be several times too large, and even a large one may not be real."], "caution": "Some of these results are doubtful; see the notes after them.", "structure": {"cell": {"a": 3.881, "b": 6.641, "c": 9.622}, "sites": [["Ba", "2a", 0, 0, 0], ["Ni", "2d", 0.5, 0, 0.5], ["Ni", "8l", 0, 0.1815, 0.3421], ["As", "4j", 0.5, 0, 0.2643]], "relaxed_in": "r²SCAN", "starting_structure": "a guess, made by putting other elements into a known structure and scaling its cell"}, "values": {"magnetic_order": "ferromagnetic", "kind_of_order_is_decided_in_this_method": false, "net_moment_μB_per_formula_unit": 1.03, "magnetisation_T": 0.096, "site_moments_μB": {"Ni1": 0.28, "Ni2": 0.21}, "spin_polarisation_at_fermi_level_percent": -10, "list_of_orders": [{"order": "parallel spins", "energy_meV_per_magnetic_atom": 0}, {"order": "no moments", "energy_meV_per_magnetic_atom": 2.2}]}, "ground_state": {"method": "r²SCAN", "program": "dft", "energy_above_hull_meV_per_atom": 189}, "notes_on_the_results": {"notes": ["By their coarse meshes of k-points, the list's energies can be several meV off.", "The polarisation is averaged over about 0.1 eV, and is negative since it favours the minority spin.", "The magnetic order is undecided, since the lowest states are too close to rank with confidence. One of them has no moments, and the values are for another. DFT often gives a metal weak moments that the real one lacks, so this one's may not be real.", "This is the lowest state found from 14 collinear starts. The list's distances and energies, per Ni, are from rougher runs with fewer k-points, on the structure relaxed from parallel spins. With the two compared states relaxed and with the full k-points, the best other state lies 1.4 meV per Ni higher."]}}